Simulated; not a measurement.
{"reaction": "Ir(Me-amd)(CO)2 + SiH4 → IrH(Me-amd)(SiH3)(CO)2", "what": "Oxidative addition in the gas: the metal inserts into the Si–H bond of SiH4.", "abbreviations": {"Me-amd": "N,N'-dimethylacetamidinate, C4H9N2"}, "about": "One reaction of two uncharged molecules in the gas. The first is a precursor for atomic layer or chemical vapour deposition, a fragment of one or the product of its earlier exchanges, and the other a co-reactant, etchant, by-product or radical that it may meet. Such reactions run where doses overlap, and are only analogues of those on a surface. The reaction was listed by rule, so the same pair may react faster in another way, and its molecules may never have been made. Each is taken as a monomer, though some, such as BH3 and many of Al's, dimerise. Formulas show which atoms are joined, and no multiple bonds.", "method": {"program": "PySCF 2.15.1, in Gaussian basis sets with density fitting. Elements beyond Kr have scalar-relativistic core potentials, and lighter ones no relativity.", "search": "The learned potential OrbMol-v2 searched each molecule's shapes, conformers and spins. It sought the path from random guesses with the bonds half made, and by drawing the free molecules together, and followed each saddle down on both sides. Isomers of one complex are taken to interconvert freely.", "structures": "The lowest few forms of each molecule and the lowest path's saddles were relaxed in ωB97X-D3(BJ), in def2-TZVP with def2-SVP on C and H. So were that path's intermediates, and the reactants' complex and the deepest one where the potential binds them by over 34 kJ/mol, in one whole spin. That functional also gave the harmonic vibrations (by finite differences), the dipoles, the Mayer bond orders and the Hirshfeld charges, whose free atoms are spherical, spin-restricted Hartree–Fock ones.", "energies": "Single points on those structures in def2-TZVPD, with no counterpoise correction. ωB97M-V is the main method, and each molecule has the spin that is lowest in it. Open shells are unrestricted, and so is a singlet saddle, pair's complex or molecule with a partly filled d shell, where ωB97X-D3(BJ) finds that lower. Those states were tested for stability only in that functional, from which the others start. The d⁰ molecules of Cr, Ru and Os were tested too, unless a doubt says otherwise, but are taken as open shells only where all four functionals prefer that by 8 kJ/mol or more, since exact exchange favours it. Other singlet molecules are restricted and untested. r²SCAN has no exact exchange, and usually puts barriers too low. Spin–orbit coupling is left out, but for the levels of free O, OH and halogen atoms, which are from separate first-order PBE0 runs in our DFT code.", "thermal_terms": "Ideal gases at 1 bar, of rigid rotors with unscaled harmonic vibrations, each in one conformer. The entropy of modes under about 100 cm⁻¹ is damped by Grimme's formula. All the methods share these terms.", "rates": "Transition-state theory from the free reactants over each saddle, with Eckart's tunnelling. That is in series with their meeting, as hard spheres 5 Å across, and with the products' parting, by detailed balance with such a meeting (or for a single product, with its falling apart at kT/h). They're forward rates, in the limit of high pressure, with any complex in a steady state. An error of 10 kJ/mol changes one eightfold at 300 °C. The shared entropies' error can be tenfold too, and isn't in the spread."}, "known_errors": ["Against measurements on small molecules, ωB97M-V missed three of our five marks. Its reaction enthalpies are off by 7 kJ/mol on average (8%) in 27 cases with no transition metal, which passed, and by 20 (24%) in 14 with one, which missed. Its 16 rates of abstraction are off threefold on average, which passed. Its 12 other rates are off twentyfold, and their changes between like cases by 106%, which missed. The worst are its only two of transition metals: Ti(NMe2)4 with NH3 is ten million times too slow, for no known reason, and Fe(CO)4 with H2, which changes spin, 20,000 times too fast. Its 20 activation energies are off by 7 kJ/mol (42%), which missed. In that order CCSD(T), which lacks that Ti case, is off by 6%, 16%, elevenfold, eightfold and 21%. Four more cases have no calculated rate. Nearly all the rates are of silanes and germanes, and none is of Mo, W, Ru, Rh or Ir, nor of an exchange between centres, a silylation, an addition to an oxo or a transfer of O.", "In 47 random cases with a rate, most of them small, a separate search from other random starts gave one over ten times higher in 1 (2%), by 300,000 times, and over ten times lower in 2.", "DFT refines only the potential's lowest saddle for a stage, unless that fails. "], "molecules": {"Ir(Me-amd)(CO)2": {"spin": "singlet", "charges_e": ["Ir +0.06"], "dipole_D": 4.9, "symmetry_number": 1}, "SiH4": {"spin": "singlet", "reacting_bonds": ["Si–H 1.48 Å, order 0.96"], "charges_e": ["Si +0.29"], "dipole_D": 0.0, "symmetry_number": 12}, "IrH(Me-amd)(SiH3)(CO)2": {"spin": "singlet", "reacting_bonds": ["Ir–Si 2.37 Å, order 0.90", "Ir–H 1.62 Å, order 0.82"], "charges_e": ["Ir +0.11"], "dipole_D": 4.65, "symmetry_number": 1}}, "the_parted_bond_in_the_product": "Si–H 2.67 Å, order 0.07", "reaction_enthalpy_at_298_K_kJ_mol": {"ωB97M-V": -61.2, "PW6B95-D3(BJ)": -43.5, "PBE0-D3(BJ)": -57.7, "r²SCAN-D4": -55.4, "range": "17.7 kJ/mol, 33% of their mean size", "signs": "agree"}, "of_which_zero_point_kJ_mol": 8.2, "reaction_entropy_at_298_K_J_mol_K": -142.2, "ωB97M-V_reaction_free_energy_at_1_bar_kJ_mol": {"100 °C": -7.8, "200 °C": 6.7, "300 °C": 21.0, "400 °C": 35.1}, "paths": [{"whole_spin": "singlet", "tries": 176, "path": "The lowest found. A lower one may exist.", "stages": [{"saddle_between": "the reactants' complex and the product, by descents on the potential, whose saddle is like this one", "imaginary_mode_cm-1": "179i", "enthalpy_over_the_free_reactants_at_298_K_kJ_mol": {"ωB97M-V": 41.2, "PW6B95-D3(BJ)": 46.2, "PBE0-D3(BJ)": 35.6, "r²SCAN-D4": 39.4, "range": "10.6 kJ/mol, 26% of their mean size", "signs": "agree"}, "of_which_zero_point_kJ_mol": 4.7, "entropy_at_298_K_J_mol_K": -152.3, "parting": ["Si–H 1.61 Å, order 0.71"], "forming": ["Ir–Si 2.73 Å, order 0.28", "Ir–H 1.78 Å, order 0.28"], "charge_on_the_first_reactants_atoms_e": 0.03, "structure_Å": "Ir 0.00 0.00 0.00; C -1.30 -1.94 2.30; H -0.95 -2.52 3.16; H -1.70 -2.65 1.56; H -2.13 -1.29 2.63; N -0.23 -1.17 1.70; C 0.91 -0.82 2.29; C 1.37 -1.32 3.63; H 2.40 -1.01 3.83; H 1.32 -2.41 3.67; H 0.73 -0.92 4.43; N 1.53 0.06 1.52; C 2.85 0.59 1.69; H 2.88 1.63 1.31; H 3.17 0.62 2.74; H 3.60 0.01 1.11; C -0.79 -1.20 -1.20; O -1.27 -1.97 -1.91; C 0.67 1.04 -1.41; O 1.13 1.68 -2.24; Si -0.53 2.11 1.65; H -0.49 1.46 2.98; H -1.22 1.17 0.55; H 0.73 2.83 1.33; H -1.60 3.15 1.69"}]}], "rates": {"°C": [100, 200, 300, 400], "log10_rate_constant_cm3_per_molecule_and_s": {"ωB97M-V": [-20.2, -18.8, -17.8, -17.1], "PW6B95-D3(BJ)": [-20.8, -19.3, -18.3, -17.5], "PBE0-D3(BJ)": [-19.4, -18.1, -17.3, -16.7], "r²SCAN-D4": [-19.9, -18.6, -17.7, -17.0], "range": [1.4, 1.2, 1.0, 0.8]}, "ωB97M-V_log10_chance_per_collision": [-10.8, -9.4, -8.5, -7.9], "ωB97M-V_limited_at_300_°C_by": "a saddle", "ωB97M-V_tunnelling_factor_at_the_highest_saddle": [1.0, 1.0, 1.0, 1.0]}, "doubts": ["A single product has to lose its energy in collisions, so at a reactor's low pressure the rate can be far lower, or the product may fall apart in another way."], "run_times": ["search over shapes, conformers and spins, with the learned potential OrbMol-v2, 2 runs (5 to 20 atoms): 13 to 117 s each on 4 vCPUs (AMD EPYC, Intel Xeon).", "ωB97X-D3(BJ) relaxations and vibrations, and single points in four functionals, in PySCF, 2 runs (20 to 25 atoms): 1,633 to 5,472 s each on 16 vCPUs (AMD EPYC).", "ωB97X-D3(BJ) relaxations and vibrations, and single points in four functionals, in PySCF (5 atoms): 24 s on 4 vCPUs (AMD EPYC).", "search over shapes, conformers and spins, with the learned potential OrbMol-v2 (25 atoms): 153 s on 16 vCPUs (AMD EPYC).", "search for a reaction's path, with the learned potential OrbMol-v2, 2 runs (25 atoms): 982 to 1,289 s each on 16 vCPUs (AMD EPYC).", "ωB97X-D3(BJ) saddle search and vibrations, and single points in four functionals, in PySCF (25 atoms): 2,910 s on 16 vCPUs (AMD EPYC)."]}